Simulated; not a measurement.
{"reaction": "HfCl4 + Si(NH2)4 → Hf(NHSi(NH2)3)Cl3 + HCl", "site": "Si(NH2)4 stands for an amino group. The surface is silicon nitride.", "what": "Exchange. It breaks Hf–Cl and H–N, and makes Hf–N and H–Cl.", "about": "In area-selective deposition, unwanted growth often starts at a few sites or flaws of the surface that should stay bare. This is one first reaction at such a site, of a precursor, a fragment of one, an inhibitor, a co-reactant or a by-product. The second reactant is a small molecule that stands for one site of a surface, and its other groups only cap the bonds that would go on into the solid. It's free in the gas, so it lacks the solid's stiffness, crowding and neighbouring sites, and a cap that bends round and binds can set a value or a trend. Each molecule is taken as a monomer, though some dimerise, as many of Al's do. The entropies and rates are those of two free molecules, so they don't give a chance of sticking to a surface. The reaction was listed by rule, so the same pair may react faster in another way, and its molecules may never have been made. A complex may be held by a cap, and needn't be the lowest. Formulas show which atoms were joined at the start, and no multiple bonds.", "method": {"program": "PySCF 2.15.1, in Gaussian basis sets with density fitting. Elements beyond Kr have scalar-relativistic core potentials, and lighter ones no relativity.", "search": "The learned potential OrbMol-v2 searched each molecule's shapes, conformers and spins. It sought the path from random guesses with the bonds half made, and by drawing the free molecules together, and followed each saddle down on both sides. Isomers of one complex are taken to interconvert freely.", "structures": "The lowest few forms of each molecule and the lowest path's saddles were relaxed in ωB97X-D3(BJ), in def2-TZVP with def2-SVP on C and H. So were that path's intermediates, and the reactants' complex and the deepest one where the potential binds them by over 34 kJ/mol, in one whole spin. That functional also gave the harmonic vibrations (by finite differences), the dipoles, the Mayer bond orders and the Hirshfeld charges, whose free atoms are spherical, spin-restricted Hartree–Fock ones.", "energies": "Single points on those structures in def2-TZVPD, with no counterpoise correction. ωB97M-V is the main method, and each molecule has the spin that is lowest in it. Open shells are unrestricted, and so is a singlet saddle, pair's complex or molecule with a partly filled d shell, where ωB97X-D3(BJ) finds that lower. Those states were tested for stability only in that functional, from which the others start. The d⁰ molecules of Cr, Ru and Os were tested too, unless a doubt says otherwise, but are taken as open shells only where all four functionals prefer that by 8 kJ/mol or more, since exact exchange favours it. Other singlet molecules are restricted and untested. r²SCAN has no exact exchange, and usually puts barriers too low. Spin–orbit coupling is left out, but for the levels of free O, OH and halogen atoms, which are from separate first-order PBE0 runs in our DFT code.", "CCSD(T)": "On restricted Hartree–Fock orbitals with a frozen core, in def2-TZVPP, plus MP2's change on going to def2-QZVPP. It isn't extrapolated to a complete basis. Transition metals' outer s and p shells, and the d shells of Ga to Br and In to I, are correlated in these valence bases with no counterpoise correction, which overbinds their saddles and complexes (by up to 26 kJ/mol, or 39%, in a few tests in MP2).", "thermal_terms": "Ideal gases at 1 bar, of rigid rotors with unscaled harmonic vibrations, each in one conformer. The entropy of modes under about 100 cm⁻¹ is damped by Grimme's formula. All the methods share these terms.", "rates": "Transition-state theory from the free reactants over each saddle, with Eckart's tunnelling. That is in series with their meeting, as hard spheres 5 Å across, and with the products' parting, by detailed balance with such a meeting (or for a single product, with its falling apart at kT/h). They're forward rates, in the limit of high pressure, with any complex in a steady state. An error of 10 kJ/mol changes one eightfold at 300 °C. The shared entropies' error can be tenfold too, and isn't in the spread."}, "known_errors": ["Against measurements on small molecules, ωB97M-V missed three of our five marks. Its reaction enthalpies are off by 7 kJ/mol on average (8%) in 27 cases with no transition metal, which passed, and by 20 (24%) in 14 with one, which missed. Its 16 rates of abstraction are off threefold on average, which passed. Its 12 other rates are off twentyfold, and their changes between like cases by 106%, which missed. The worst are its only two of transition metals: Ti(NMe2)4 with NH3 is ten million times too slow, for no known reason, and Fe(CO)4 with H2, which changes spin, 20,000 times too fast. Its 20 activation energies are off by 7 kJ/mol (42%), which missed. In that order CCSD(T), which lacks that Ti case, is off by 6%, 16%, elevenfold, eightfold and 21%. Four more cases have no calculated rate. Nearly all the rates are of silanes and germanes, and none is of Mo, W, Ru, Rh or Ir, nor of an exchange between centres, a silylation, an addition to an oxo or a transfer of O.", "In 47 random cases with a rate, most of them small, a separate search from other random starts gave one over ten times higher in 1 (2%), by 300,000 times, and over ten times lower in 2.", "DFT refines only the potential's lowest saddle for a stage, unless that fails. ", "No site's model was checked against a measurement on a surface. So a small difference between two sites may be chance."], "molecules": {"HfCl4": {"spin": "singlet", "reacting_bonds": ["Hf–Cl 2.31 Å, order 1.17"], "charges_e": ["Hf +0.66"], "dipole_D": 0.0, "symmetry_number": 12}, "Si(NH2)4": {"spin": "singlet", "reacting_bonds": ["H–N 1.01 Å, order 0.95"], "dipole_D": 0.01, "symmetry_number": 4}, "Hf(NHSi(NH2)3)Cl3": {"spin": "singlet", "reacting_bonds": ["Hf–N 2.04 Å, order 1.06"], "charges_e": ["Hf +0.63"], "dipole_D": 6.93, "symmetry_number": 1}, "HCl": {"spin": "singlet", "reacting_bonds": ["H–Cl 1.28 Å, order 0.99"], "dipole_D": 1.26, "symmetry_number": 1}}, "reaction_enthalpy_at_298_K_kJ_mol": {"ωB97M-V": -8.8, "PW6B95-D3(BJ)": -4.9, "PBE0-D3(BJ)": -4.8, "r²SCAN-D4": 1.7, "CCSD(T)": -12.3, "range": "14.0 kJ/mol, of values near zero", "signs": "too near zero to tell"}, "of_which_zero_point_kJ_mol": -8.6, "reaction_entropy_at_298_K_J_mol_K": -12.1, "ωB97M-V_reaction_free_energy_at_1_bar_kJ_mol": {"100 °C": -3.7, "200 °C": -1.7, "300 °C": 0.3, "400 °C": 2.4}, "paths": [{"whole_spin": "singlet", "tries": 224, "path": "The lowest found. A lower one may exist.", "stages": [{"saddle_between": "the reactants' complex and the products' complex, by descents in DFT", "imaginary_mode_cm-1": "58i", "enthalpy_over_the_free_reactants_at_298_K_kJ_mol": {"ωB97M-V": -17.9, "PW6B95-D3(BJ)": -16.3, "PBE0-D3(BJ)": -21.7, "r²SCAN-D4": -16.1, "range": "5.6 kJ/mol, 31% of their mean size", "signs": "agree"}, "of_which_zero_point_kJ_mol": -3.0, "entropy_at_298_K_J_mol_K": -170.8, "parting": ["Hf–Cl 3.48 Å, order 0.15", "H–N 1.73 Å, order 0.10"], "forming": ["Hf–N 2.11 Å, order 0.85", "H–Cl 1.34 Å, order 0.82"], "other_bonds_between_the_two": ["Hf–N 2.35 Å, order 0.46"], "charge_on_the_first_reactants_atoms_e": -0.19, "structure_Å": "Hf 0.00 0.00 0.00; Cl -2.60 2.05 1.05; Cl 1.18 -1.97 -0.49; Cl -0.64 1.09 -2.00; Cl 1.60 1.47 0.91; N -0.92 -0.33 1.87; H -1.89 1.09 1.64; H -0.47 -0.19 2.77; Si -2.04 -1.58 1.55; N -1.61 -3.22 1.65; H -0.78 -3.56 1.17; H -1.77 -3.73 2.51; N -2.01 -1.19 -0.21; H -2.73 -0.54 -0.50; H -2.02 -1.97 -0.85; N -3.50 -1.38 2.38; H -4.24 -2.06 2.35; H -3.83 -0.46 2.65"}], "lowest_complexes_found": [{"what": "the reactants' complex", "enthalpy_over_the_free_reactants_at_298_K_kJ_mol": {"ωB97M-V": -161.9, "PW6B95-D3(BJ)": -158.0, "PBE0-D3(BJ)": -155.6, "r²SCAN-D4": -148.2, "range": "13.7 kJ/mol, 9% of their mean size", "signs": "agree"}, "entropy_at_298_K_J_mol_K": -174.8, "parting": ["Hf–Cl 2.43 Å, order 0.90", "H–N 1.01 Å, order 0.91"], "forming": ["Hf–N 2.36 Å, order 0.43", "H–Cl 2.82 Å, order 0.00"], "other_bonds_between_the_two": ["Hf–N 2.36 Å, order 0.43"], "charge_on_the_first_reactants_atoms_e": -0.43}]}], "rates": {"°C": [100, 200, 300, 400], "log10_rate_constant_cm3_per_molecule_and_s": {"ωB97M-V": [-13.0, -13.4, -13.7, -13.9], "PW6B95-D3(BJ)": [-13.2, -13.6, -13.9, -14.0], "PBE0-D3(BJ)": [-12.4, -13.0, -13.4, -13.6], "r²SCAN-D4": [-13.2, -13.6, -13.9, -14.1], "range": [0.8, 0.6, 0.5, 0.5]}, "ωB97M-V_log10_chance_per_collision": [-3.4, -3.9, -4.2, -4.5], "ωB97M-V_limited_at_300_°C_by": "a saddle", "ωB97M-V_tunnelling_factor_at_the_highest_saddle": [1.0, 1.0, 1.0, 1.0]}, "doubts": ["Some of these results are doubtful; see the notes after them."], "notes_on_the_results": {"doubts": ["The pair has a bound form at -162 kJ/mol in ωB97M-V, far under both the free reactants and the products. Unless only a cap holds that, the molecule may stay on the site instead, or react in another way.", "In the product the new group has bent back and binds the metal again (Hf–N 2.37 Å, order 0.41), which lowers its enthalpy and entropy. A surface may not allow that, unless it's by a neighbouring group of the site itself.", "The highest saddle is also held by another of the model's groups (Hf–N 2.35 Å, order 0.46). Unless that is a neighbouring group of the site itself, a surface may not offer it, so the saddle may lie too low.", "Its highest saddle lies below the free reactants in electronic energy, where transition-state theory overstates the rate. No barrier was sought on the way into the complex before it.", "At 100 °C and 1 bar a complex's free energy in ωB97M-V is 92 kJ/mol under both the free reactants' and the products'. So once collisions have cooled it the pair can be held there, and the products may come far more slowly than this rate, which counts only free reactants."]}, "run_times": ["search over shapes, conformers and spins, with the learned potential OrbMol-v2, 4 runs (2 to 16 atoms): 10 to 55 s each on 4 vCPUs (AMD EPYC, Intel Xeon).", "ωB97X-D3(BJ) relaxations and vibrations, and single points in four functionals, in PySCF, 2 runs (5 to 13 atoms): 181 to 249 s each on 8 vCPUs (AMD EPYC).", "ωB97X-D3(BJ) relaxations and vibrations, and single points in four functionals, in PySCF (16 atoms): 1,054 s on 16 vCPUs (AMD EPYC).", "ωB97X-D3(BJ) relaxations and vibrations, and single points in four functionals, in PySCF (2 atoms): 8 s on 4 vCPUs (AMD EPYC).", "search for a reaction's path, with the learned potential OrbMol-v2, 2 runs (18 atoms): 395 to 643 s each on 16 vCPUs (AMD EPYC, Intel Xeon).", "ωB97X-D3(BJ) saddle search and vibrations, and single points in four functionals, in PySCF (18 atoms): 5,431 s on 16 vCPUs (AMD EPYC).", "ωB97X-D3(BJ) relaxation of a complex, its vibrations, and single points in four functionals, in PySCF (18 atoms): 1,986 s on 16 vCPUs (Intel Xeon).", "CCSD(T) in a triple-zeta basis, and MP2 in that and a quadruple-zeta one, in PySCF, 2 runs (5 to 13 atoms): 256 to 657 s each on 8 vCPUs (AMD EPYC).", "CCSD(T) in a triple-zeta basis, and MP2 in that and a quadruple-zeta one, in PySCF (16 atoms): 5,145 s on 32 vCPUs (Intel Xeon).", "CCSD(T) in a triple-zeta basis, and MP2 in that and a quadruple-zeta one, in PySCF (2 atoms): 4 s on 4 vCPUs (AMD EPYC)."]}